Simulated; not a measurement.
{"property": "how strain changes a point defect's energies", "host": "zinc-blende ZnTe", "formula": "ZnTe", "defect": "a vacancy of Te paired with a vacancy of Te", "symbol": "v_Te–v_Te", "method": "Plane-wave PAW DFT, in a supercell of 256 sites with one k-point away from Γ, Gaussian smearing of 0.01 eV and no symmetry, at 0 K and without vibrations, dispersion or spin–orbit coupling. Each charge starts from its own lowest site, structure and spin, which a search of many sites, rebonded shapes and random moves had found in r²SCAN and HSE06, without strain and with an older build. Other low shapes or spins were tried again here, and any that came lower was taken. HSE06 relaxed the atoms to 0.005 eV/Å without strain, and to 0.01 at each strain of the series. DD-r²SCAN and r²SCAN each moved the atoms again, without strain. Each method has its own lattice and elastic constants, and its cutoff's middle is 390 eV in HSE06, 450 eV in DD-r²SCAN and 450 eV in r²SCAN. DD-r²SCAN is a dielectric-dependent global hybrid on r²SCAN, whose 12.7% of exact exchange is the inverse of r²SCAN's optical permittivity. G₀W₀ gives only the slope of the host's gap, on r²SCAN's orbitals and lattice and among 6×6×6 k-points. Each relaxed cell was searched for lower electronic states. A strained one starts from the unstrained structure and magnetic order, so another form may come lower under strain. Dipoles come from the stress less the perfect supercell's, averaged over the defect's own symmetry. Charged formation energies have Kumagai and Oba's correction, with r²SCAN's static permittivity and its slope in the strain. Their dipoles take the band edge's own slope, in place of the program's estimated offset.", "known_error": "Against measurements, and as a share of their mean size, HSE06 missed the volumes of 12 dopants in Si, Ge, GaAs and diamond by 20% on average, the pressure shifts of 16 levels in Si, Ge, GaAs and InP by 19%, and the traceless dipoles of 6 defects in Si and diamond by 26%, with every clear sign right. Most of those levels' shifts are largely the band's own. No other host was checked, and so no oxide or nitride.", "definitions": "Strain and stress are positive in tension. The conventional cell's a lies along x and its b in the plane of x and y, and tensors are listed as xx, yy, zz, yz, xz and xy. The elastic dipole is minus the formation energy's slope in the strain, with the atoms' chemical potentials fixed. The relaxation volume is that energy's slope in the pressure, where 1 Å³ is 6.24 meV/GPa. It's the crystal's change of volume at a fixed number of sites. An atom's listed neighbours are only its nearest, and may leave out bonds that are over about a tenth longer. So these volumes and the series leave out the new site that a vacancy's atom may take elsewhere, which its formation volume and enthalpy would include. A charged defect's values depend on where its electrons go, and have the Fermi level tied to the valence band's top unless they name the conduction band. Where a strain splits either edge, dipoles and slopes take its mean, while the series takes the highest valence state and the lowest conduction one. Under biaxial strain the crystal is a film on the named plane with a free face, and under uniaxial stress a bar along the named direction with free sides, both by linear elasticity. Slopes are for the printed orientation under each equivalent plane or direction. The series takes at each sign the one that lowers the energy most, as if the defect could turn. Each charge is oriented and turned by itself, so the difference of two charges' printed slopes needn't be a level's.", "notes": ["At the charge +4: In the search this pair lay above its separated parts at every Fermi level, so it isn't bound, and would last only while they can't move.", "At a biaxial strain of +2% in HSE06, the charge 0 may have changed its form, as an atom moved 0.35 Å."], "host_crystal": {"space_group": "F-43m", "a_b_c_Å": {"HSE06": [6.146, 6.146, 6.146], "DD-r²SCAN": [6.111, 6.111, 6.111], "r²SCAN": [6.114, 6.114, 6.114]}, "volume_per_atom_Å3": {"HSE06": 29.02, "DD-r²SCAN": 28.53, "r²SCAN": 28.57}, "bulk_modulus_GPa": {"HSE06": 48, "DD-r²SCAN": 51, "r²SCAN": 50}, "elastic_constants_in_HSE06_GPa": {"C11": 69, "C12": 37, "C44": 32}, "band_gap_eV": {"HSE06": 2.16, "DD-r²SCAN": 2.5, "r²SCAN": 1.8}, "gap_under_pressure_meV_per_GPa": {"HSE06": 109.3, "DD-r²SCAN": 105.4, "r²SCAN": 101.0, "G₀W₀": 112.7}, "dipole_to_add_per_unit_charge_for_the_conduction_band_in_HSE06_eV": [5.2, 5.2, 5.2, 0.0, 0.0, 0.0]}, "states": [{"charge": 4, "net_spin_μB": 0, "structure_in_HSE06": {"point_group_within_0.04_Å": "mm2", "in_words": "A site of Te, which in the perfect crystal has 4 neighbours at a mean 2.66 Å, is empty, with 4 Zn at 3.33 to 3.46 Å from its middle. A second has the same distances. The host's other largest moves are Zn by 1.15 Å, Zn by 0.68 Å, Zn by 0.68 Å and Zn by 0.68 Å.", "nearest_atoms_Å": ["Zn -3.46 -1.92 3.46", "Zn 3.46 -1.92 -3.46", "Zn 3.50 1.92 0.37", "Zn -3.50 1.92 -0.37", "Zn 0.37 1.92 3.50", "Zn -0.37 1.92 -3.50", "Zn 0.00 -2.69 0.00"]}, "elastic_dipole_eV": {"HSE06": [21.2, 21.7, 21.2, 0.0, 0.6, 0.0], "DD-r²SCAN": [21.9, 22.2, 21.9, 0.0, 0.7, 0.0], "r²SCAN": [21.5, 21.8, 21.5, 0.0, 0.6, 0.0]}, "relaxation_volume_Å3": {"HSE06": 72.0, "DD-r²SCAN": 69.3, "r²SCAN": 69.6}, "relaxation_volume_with_the_Fermi_level_at_the_conduction_band_Å3": {"HSE06": 142.1, "DD-r²SCAN": 136.9, "r²SCAN": 134.3}, "slopes_of_the_formation_energy": {"meV_per_%_of_biaxial_strain": {"(0 0 1), (1 0 0)": {"HSE06": -202, "DD-r²SCAN": -203, "r²SCAN": -200}, "(0 1 0)": {"HSE06": -192, "DD-r²SCAN": -196, "r²SCAN": -193}}, "meV_per_%_of_strain_under_uniaxial_stress": {"[1 1 0], [1 -1 0], [0 1 1], [0 1 -1]": {"HSE06": -99, "DD-r²SCAN": -101, "r²SCAN": -99}, "[1 0 -1]": {"HSE06": -88, "DD-r²SCAN": -90, "r²SCAN": -89}, "[1 0 1]": {"HSE06": -100, "DD-r²SCAN": -104, "r²SCAN": -102}}}}, {"charge": 2, "net_spin_μB": 0, "structure_in_HSE06": {"point_group_within_0.04_Å": "m", "in_words": "One Zn lies between the sites, with 1 Zn at 2.48 Å and 2 Te at 2.85 Å. A site of Te, which in the perfect crystal has 4 neighbours at a mean 2.66 Å, is empty, with 3 Zn at 3.31 to 3.32 Å from its middle. A site of Zn, which in the perfect crystal has 4 neighbours at a mean 2.66 Å, is empty, with 2 Te at 2.50 Å from its middle. A site of Te, which in the perfect crystal has 4 neighbours at a mean 2.66 Å, is empty, with 1 Zn at 2.38 Å and 2 Zn at 3.23 Å from its middle. The host's other largest moves are Zn by 0.65 Å, Zn by 0.65 Å, Zn by 0.64 Å and Zn by 0.57 Å.", "nearest_atoms_Å": ["Zn -0.81 -0.81 0.84", "Zn -2.56 -2.56 0.72", "Te 1.68 -1.23 2.17", "Te -1.23 1.68 2.17", "Zn -3.19 0.59 -2.61", "Zn 0.59 -3.19 -2.61", "Zn 3.71 3.71 1.12", "Zn -0.11 3.76 -2.66", "Zn 3.76 -0.11 -2.66"]}, "Bader_charges_and_volumes_in_HSE06": "Zn +0.26 e and 29.4 Å³", "elastic_dipole_eV": {"HSE06": [6.9, 6.9, 6.9, -1.0, -1.0, -2.1], "DD-r²SCAN": [6.6, 6.6, 6.5, -1.1, -1.1, -2.0], "r²SCAN": [6.4, 6.4, 6.3, -1.1, -1.1, -2.0]}, "relaxation_volume_Å3": {"HSE06": 23.3, "DD-r²SCAN": 20.6, "r²SCAN": 20.4}, "relaxation_volume_with_the_Fermi_level_at_the_conduction_band_Å3": {"HSE06": 58.3, "DD-r²SCAN": 54.4, "r²SCAN": 52.8}, "slopes_of_the_formation_energy": {"meV_per_%_of_biaxial_strain": {"(0 0 1)": {"HSE06": -63, "DD-r²SCAN": -61, "r²SCAN": -60}, "(0 1 0), (1 0 0)": {"HSE06": -64, "DD-r²SCAN": -59, "r²SCAN": -57}}, "meV_per_%_of_strain_under_uniaxial_stress": {"[1 1 0]": {"HSE06": -10, "DD-r²SCAN": -10, "r²SCAN": -10}, "[1 -1 0]": {"HSE06": -52, "DD-r²SCAN": -51, "r²SCAN": -50}, "[1 0 -1], [0 1 -1]": {"HSE06": -42, "DD-r²SCAN": -41, "r²SCAN": -40}, "[0 1 1], [1 0 1]": {"HSE06": -21, "DD-r²SCAN": -18, "r²SCAN": -17}}}}, {"charge": 0, "net_spin_μB": 0, "structure_in_HSE06": {"point_group_within_0.04_Å": "m", "in_words": "One Zn lies between the sites, with 1 Zn at 2.48 Å and 2 Te at 2.82 Å. A site of Zn, which in the perfect crystal has 4 neighbours at a mean 2.66 Å, is empty, with 2 Te at 2.53 Å from its middle. A site of Te, which in the perfect crystal has 4 neighbours at a mean 2.66 Å, is empty, with 2 Zn at 1.88 to 1.90 Å and 1 Zn at 3.21 Å from its middle. A site of Te, which in the perfect crystal has 4 neighbours at a mean 2.66 Å, is empty, with 1 Zn at 2.32 Å and 2 Zn at 3.22 Å from its middle. The host's other largest moves are Zn by 0.92 Å, Zn by 0.90 Å, Zn by 0.56 Å and Zn by 0.56 Å.", "nearest_atoms_Å": ["Zn 0.77 0.87 0.77", "Zn -0.95 -2.20 -2.73", "Zn -2.75 -2.19 -0.93", "Zn 2.52 0.71 2.52", "Te 1.25 2.19 -1.68", "Te -1.68 2.19 1.25", "Zn -3.65 1.05 -3.65", "Zn -0.59 -2.68 3.12", "Zn 3.12 -2.68 -0.59"]}, "Bader_charges_and_volumes_in_HSE06": "Zn +0.28 e and 29.2 Å³", "elastic_dipole_eV": {"HSE06": [-7.7, -3.7, -7.7, 1.2, 2.4, 1.2], "DD-r²SCAN": [-8.9, -4.9, -8.9, 1.3, 2.6, 1.3], "r²SCAN": [-8.9, -5.0, -8.9, 1.3, 2.6, 1.3]}, "relaxation_volume_Å3": {"HSE06": -21.4, "DD-r²SCAN": -23.8, "r²SCAN": -24.5}, "slopes_of_the_formation_energy": {"meV_per_%_of_biaxial_strain": {"(0 0 1), (1 0 0)": {"HSE06": 31, "DD-r²SCAN": 41, "r²SCAN": 43}, "(0 1 0)": {"HSE06": 114, "DD-r²SCAN": 125, "r²SCAN": 124}}, "meV_per_%_of_strain_under_uniaxial_stress": {"[1 1 0], [0 1 1]": {"HSE06": 3, "DD-r²SCAN": 8, "r²SCAN": 9}, "[1 -1 0], [0 1 -1]": {"HSE06": 27, "DD-r²SCAN": 33, "r²SCAN": 34}, "[1 0 -1]": {"HSE06": 81, "DD-r²SCAN": 88, "r²SCAN": 87}, "[1 0 1]": {"HSE06": 31, "DD-r²SCAN": 36, "r²SCAN": 35}}}}], "levels": [{"transition": "(+4/+2)", "notes": ["In r²SCAN it lies outside the gap."], "above_the_valence_band_eV": {"HSE06": 0.27, "DD-r²SCAN": 0.24, "r²SCAN": -0.13}, "growth_of_its_distance_from_the_valence_band_meV_per_GPa": {"HSE06": -152, "DD-r²SCAN": -152, "r²SCAN": -153}, "growth_of_its_distance_from_the_conduction_band_meV_per_GPa": {"HSE06": 261, "DD-r²SCAN": 257, "r²SCAN": 254}}, {"transition": "(+2/0)", "above_the_valence_band_eV": {"HSE06": 1.15, "DD-r²SCAN": 1.14, "r²SCAN": 0.76}, "growth_of_its_distance_from_the_valence_band_meV_per_GPa": {"HSE06": -139, "DD-r²SCAN": -139, "r²SCAN": -140}, "growth_of_its_distance_from_the_conduction_band_meV_per_GPa": {"HSE06": 249, "DD-r²SCAN": 244, "r²SCAN": 241}}], "agreement_of_the_methods": "Each of the defect's volumes and slopes has 3 methods. Of the 26 that aren't close to zero, they agree on every sign, and their range is a median 6% of the largest size. They agree on the order of the charges' volumes.", "series_in_HSE06": {"hydrostatic_pressure": {"volume_change_%": [-1.5, 0.0, 1.5], "pressure_GPa": [0.74, 0.0, -0.69], "band_gap_eV": [2.234, 2.156, 2.078], "charge_+4": {"change_in_formation_energy_meV": [320, 0, -325], "the_same_at_the_conduction_band_meV": [633, 0, -636], "mean_distance_from_an_empty_site_of_Te_to_its_neighbours_Å": [3.325, 3.367, 3.407]}, "charge_+2": {"change_in_formation_energy_meV": [95, 0, -114], "the_same_at_the_conduction_band_meV": [252, 0, -269], "mean_distance_from_an_empty_site_of_Te_to_its_neighbours_less_any_that_has_left_its_site_Å": [3.08, 3.13, 3.175]}, "charge_0": {"change_in_formation_energy_meV": [-113, 0, 78], "mean_distance_from_an_empty_site_of_Te_to_its_neighbours_less_any_that_has_left_its_site_Å": [2.569, 2.626, 2.679]}, "(+4/+2)_above_the_valence_band_eV": [0.154, 0.267, 0.372], "(+2/0)_above_the_valence_band_eV": [1.048, 1.152, 1.248]}, "biaxial_strain_on_(0 0 1)_unless_another_is_named": {"strain_%": [-2.0, -1.0, 0.0, 1.0, 2.0], "stress_GPa": [-1.41, -0.68, 0.0, 0.64, 1.24], "volume_change_per_unit_strain": 0.93, "band_gap_eV": [2.187, 2.174, 2.156, 2.055, 1.957], "rise_of_the_valence_top_beyond_its_mean_slope_meV": [60, 29, 0, 51, 98], "what_spin–orbit_coupling_would_add_to_that_rise_meV": [3, 2, 0, -24, -44], "charge_+4": {"plane": ["(0 1 0)", "(0 1 0)", null, "(0 0 1)", "(0 0 1)"], "change_in_formation_energy_meV": [579, 296, 0, -10, -64], "the_same_at_the_conduction_band_meV": [704, 369, 0, -413, -859], "mean_distance_from_an_empty_site_of_Te_to_its_neighbours_Å": [3.339, 3.352, 3.367, 3.397, 3.429]}, "charge_+2": {"plane": ["(0 0 1)", "(0 0 1)", null, "(0 1 0)", "(0 1 0)"], "change_in_formation_energy_meV": [201, 110, 0, 24, 15], "the_same_at_the_conduction_band_meV": [264, 146, 0, -177, -382], "mean_distance_from_an_empty_site_of_Te_to_its_neighbours_less_any_that_has_left_its_site_Å": [3.075, 3.102, 3.13, 3.159, 3.187]}, "charge_0": {"plane": ["(0 1 0)", "(0 1 0)", null, "(0 0 1)", "(0 0 1)"], "change_in_formation_energy_meV": [-289, -129, 0, 17, 4], "mean_distance_from_an_empty_site_of_Te_to_its_neighbours_less_any_that_has_left_its_site_Å": [2.583, 2.604, 2.626, 2.668, 2.714]}, "(+4/+2)_above_the_valence_band_eV": [0.078, 0.173, 0.267, 0.284, 0.306], "(+2/0)_above_the_valence_band_eV": [0.907, 1.032, 1.152, 1.148, 1.146]}, "uniaxial_stress_along_[1 1 0]_unless_another_is_named": {"strain_%": [-1.0, 0.0, 1.0], "stress_GPa": [-0.66, 0.0, 0.64], "volume_change_per_unit_strain": 0.46, "band_gap_eV": [2.129, 2.156, 2.106], "rise_of_the_valence_top_beyond_its_mean_slope_meV": [48, 0, 25], "what_spin–orbit_coupling_would_add_to_that_rise_meV": [-22, 0, -2], "charge_+4": {"direction": ["[1 0 -1]", null, "[1 0 1]"], "change_in_formation_energy_meV": [277, 0, -9], "the_same_at_the_conduction_band_meV": [170, 0, -207], "mean_distance_from_an_empty_site_of_Te_to_its_neighbours_Å": [3.364, 3.367, 3.378]}, "charge_+2": {"direction": ["[1 1 0]", null, "[1 -1 0]"], "change_in_formation_energy_meV": [104, 0, -11], "the_same_at_the_conduction_band_meV": [51, 0, -111], "mean_distance_from_an_empty_site_of_Te_to_its_neighbours_less_any_that_has_left_its_site_Å": [3.123, 3.13, 3.151]}, "charge_0": {"direction": ["[1 0 -1]", null, "[1 1 0]"], "change_in_formation_energy_meV": [-90, 0, -11], "mean_distance_from_an_empty_site_of_Te_to_its_neighbours_less_any_that_has_left_its_site_Å": [2.614, 2.626, 2.658]}, "(+4/+2)_above_the_valence_band_eV": [0.18, 0.267, 0.265], "(+2/0)_above_the_valence_band_eV": [1.055, 1.152, 1.152]}}, "run_times": ["r²SCAN relaxation and search for lower states of the perfect supercell, in the DFT code (256 atoms): 494 s on 32 vCPUs (AMD EPYC).", "r²SCAN relaxation, in the DFT code, 7 runs (254 atoms): 257 to 906 s each on 32 vCPUs (AMD EPYC 9755).", "HSE06 relaxation and search for lower states of the perfect supercell, in the DFT code (256 atoms): 110 s on one H100.", "HSE06 relaxation and search for lower states, in the DFT code, 3 runs (254 atoms): 117 to 124 s each on one H100.", "HSE06 relaxations and searches for lower states under strain of the perfect supercell, in the DFT code, 7 runs (256 atoms): 214 to 430 s each on one H100.", "HSE06 relaxations and searches for lower states under strain, in the DFT code, 3 runs (254 atoms): 879 to 909 s each on one H100.", "DD-r²SCAN relaxation and search for lower states of the perfect supercell, in the DFT code (256 atoms): 155 s on one H100.", "DD-r²SCAN relaxation and search for lower states, in the DFT code, 3 runs (254 atoms): 149 to 163 s each on one H100.", "r²SCAN relaxation and search for lower states, in the DFT code, 3 runs (254 atoms): 630 to 814 s each on 32 vCPUs (AMD EPYC 9755)."]}